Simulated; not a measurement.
{"series": "Adsorption of HfCl4 on amorphous HfO₂, beyond DFT", "what_changes": "how the surface is ended", "about": "These values are gathered from the members' own records, and the series may have further members that aren't given here. A pair of members is compared in the methods that have both. The methods disagree on it if two put it in opposite orders, each by more than any stated margin, and it's otherwise too close to tell if one is within that margin. Signs are counted likewise. A percentage is null where the mean size is within the margin. Agreement between methods doesn't show that they're right.", "quantities": [{"quantity": "adsorption energy, in eV", "methods_and_checks": ["Plane-wave PAW DFT, with one adsorbate in a periodic slab's cell. A learned potential proposed the poses, r²SCAN+rVV10 relaxed the best, and the other functionals took its lowest structure, which they relaxed again on metals and left as it was elsewhere, so another form may be lower in them. Each value is for the lowest structure found in which the adsorbate stays whole, counted from the clean slab and the free adsorbate, and is negative for binding. A member that reacted in every start, or in effect in its lowest structure, is missing. Reactions weren't searched for and no barrier was calculated, so a member with no remark on a lower product may be only metastable too. Members can also differ in their cell, as each one's coverage shows, and unlike surfaces in their slab's thickness and in how fully they're ended. The methods beyond DFT are single points on r²SCAN+rVV10's structures. The RPA takes the whole slab and PBEsol's orbitals, and rSE adds renormalised single excitations. A CCSD(T)-corrected value is RPA+rSE's on the slab, or failing that r²SCAN+rVV10's, plus CCSD(T)'s difference from it on a capped cluster."], "members": [{"member": "amorphous HfO₂ with 6.7 F per nm²", "note": "0.8 per nm²; Hf bonded to the surface's F at 2.06 Å, with 1 Hf–F bond of the slab opened, reaching below the outermost atoms; counted from a metastable form of the clean slab; in r²SCAN+rVV10 its class is unchecked against measurements; in RPA+rSE its class is unchecked against measurements", "RPA+rSE": -2.38, "RPA": -2.08, "r²SCAN+rVV10": -2.31, "rev-vdW-DF2": -1.75, "RPBE-D3": -1.37, "HSE06-D3": -2.36, "ωB97M-V": -2.4}, {"member": "amorphous HfO₂ with 6.7 OH per nm²", "note": "0.8 per nm²; Hf bonded to the surface's O at 2.13 Å, hydrogen-bonded, reaching below the outermost atoms; in r²SCAN+rVV10 its class is unchecked against measurements; in RPA+rSE its class is unchecked against measurements", "RPA+rSE": -2.87, "RPA": -2.64, "r²SCAN+rVV10": -2.85, "rev-vdW-DF2": -2.36, "RPBE-D3": -2.17, "HSE06-D3": -3.03, "ωB97M-V": -3.01}], "agreement": {"margin": 0.05, "all methods": {"on_each_member's_sign": {"agree": 2, "disagree": 0}, "on_each_pair's_order": {"agree": 1, "disagree": 0}}, "RPA against RPA+rSE": {"on_each_member's_sign": {"agree": 2, "disagree": 0}, "on_each_pair's_order": {"agree": 1, "disagree": 0}, "mean_difference": 0.265, "mean_absolute_difference_as_percent_of_the_mean_size": 10.1, "mean_absolute_difference_in_changes_between_members_as_percent_of_their_mean_size": 14.3}, "r²SCAN+rVV10 against RPA+rSE": {"on_each_member's_sign": {"agree": 2, "disagree": 0}, "on_each_pair's_order": {"agree": 1, "disagree": 0}, "mean_difference": 0.045, "mean_absolute_difference_as_percent_of_the_mean_size": 1.7, "mean_absolute_difference_in_changes_between_members_as_percent_of_their_mean_size": 10.2}, "rev-vdW-DF2 against RPA+rSE": {"on_each_member's_sign": {"agree": 2, "disagree": 0}, "on_each_pair's_order": {"agree": 1, "disagree": 0}, "mean_difference": 0.57, "mean_absolute_difference_as_percent_of_the_mean_size": 21.7, "mean_absolute_difference_in_changes_between_members_as_percent_of_their_mean_size": 24.5}, "RPBE-D3 against RPA+rSE": {"on_each_member's_sign": {"agree": 2, "disagree": 0}, "on_each_pair's_order": {"agree": 1, "disagree": 0}, "mean_difference": 0.855, "mean_absolute_difference_as_percent_of_the_mean_size": 32.6, "mean_absolute_difference_in_changes_between_members_as_percent_of_their_mean_size": 63.3}, "HSE06-D3 against RPA+rSE": {"on_each_member's_sign": {"agree": 2, "disagree": 0}, "on_each_pair's_order": {"agree": 1, "disagree": 0}, "mean_difference": -0.07, "mean_absolute_difference_as_percent_of_the_mean_size": 3.4, "mean_absolute_difference_in_changes_between_members_as_percent_of_their_mean_size": 36.7}, "ωB97M-V against RPA+rSE": {"on_each_member's_sign": {"agree": 2, "disagree": 0}, "on_each_pair's_order": {"agree": 1, "disagree": 0}, "mean_difference": -0.08, "mean_absolute_difference_as_percent_of_the_mean_size": 3.0, "mean_absolute_difference_in_changes_between_members_as_percent_of_their_mean_size": 24.5}}}]}